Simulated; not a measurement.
{"material": "Pnma MoGe₂(001) on P6₃/mmc MoTe₂(0001)", "family": "metals on semiconductors and insulators", "design": {"substrate": "MoTe2", "film": "MoGe2", "fit": 1}, "method": "One abrupt interface between two stoichiometric slabs in vacuum, at 0 K, with the film strained to the substrate. Indices are on the axes of each space group's standard setting. Each crystal was relaxed beforehand in r²SCAN+rVV10 in VASP. The learned potential PET-MAD ranked its faces and endings, and with D3 chose the arrangement, and but for magnetic metals and some other magnets set the film's thinning and inner displacements and each slab's far face, which DFT holds as they are. r²SCAN+rVV10 in our DFT code (PAW, 480 eV, dipole correction) relaxed up to 6 Å on each side of the interface, and the same atoms of each slab alone, for up to three pairs of endings. The values are those of the pair with the highest work of separation less the cost of its two cuts, which is the potential's less what the bare slabs gain in DFT. Band edges are those of the unstrained bulk crystals in HSE06, plus any spin–orbit shift from r²SCAN in VASP, lined up by the atoms' potentials in each slab's middle, and followed to the interface along any field there.", "check_against_measurements": {"summary": "The barriers were compared with published measurements on 249 pairs, whatever face was measured and with a pair's two barriers related by its measured gap, and were 0.45 eV off for electrons and 0.53 for holes (root mean square), with the largest misses on wide gaps. Their differences between two substrates under one metal beat predicting none, though for electrons only narrowly without the gaps of over 5 eV, but those between two metals on one substrate didn't: they were 0.44 eV off against 0.38, though 70% of those measured at 0.2 eV or more had the right sign. The works were compared with those of 62 pairs, mostly from liquid drops on ceramics or glass and then raised by 28% (the median by which the solid metals' calculated surface energies exceed their liquids' measured surface tensions), and were 0.76 J/m² too high on average, most of all on nitrides, SiC and diamond, and their differences were worse than predicting none (1.04 against 0.54 J/m²). The dipole is unchecked. Where two metals' barriers were calculated to differ by 0.65 eV or more, the measured difference was typically a third of that, so a ranking of metals is the calculation's, and may not hold in real contacts. The 25 electron barriers that were calculated at 0.6 eV or less, with 1.5 eV or more for holes, were 0.5 eV too low on average. About a fifth of the library was added after this comparison: most of its magnets, ordered alloys and semimetals, every crystal of over 24 atoms, and those with Pr, Nd or a noble gas. Eleven electron barriers with those metals, seven of them Cr's, were then 0.77 eV off, or 0.43 without Cr on BN, which was 2.2 eV too low. Three more were stopped unfinished.", "properties": {"electron barrier": {"bar": "missed, with an error in a change of substrate of 0.63 eV, against a bar of 0.40 and 1.31 for predicting no change", "least_change_taken_as_resolved": "0.65 eV"}, "hole barrier": {"bar": "missed, with an error in a change of substrate of 0.80 eV, against a bar of 0.40 and 1.71 for predicting no change", "least_change_taken_as_resolved": "0.8 eV"}}, "failed": {"a barrier's change between two metals on one substrate": "an error of 0.44 eV, against a bar of 0.40 and 0.38 for predicting no change", "work of separation": "an error in a change of 1.04 J/m², against a bar of 0.45 and 0.54 for predicting no change"}}, "known_limit": "Against measurements of liquid metals on crystals with a gap, this method's works of separation did worse than predicting no change. They are those of ideal, clean faces, and can be many times the measured ones, above all on diamond, SiC and nitrides.", "warnings": ["Nothing tests whether the two crystals would react, or whether this interface could be grown. Other faces, endings or oxygen contents can give very different values."], "substrate": {"formula": "MoTe2", "space_group": "P6_3/mmc", "lattice_lengths_A": [3.546, 3.546, 14.239], "face": "(0001)", "cells_in_the_ending": 1, "outer_planes_before_relaxing": "Te, Mo at 1.8 Å", "hse06_gap_eV": 1.21, "r2scan_rvv10_gap_without_spin_orbit_coupling_eV": 0.9, "spin_orbit_coupling_included": true, "bare_ionisation_energy_eV": 5.14, "bare_electron_affinity_eV": 3.93}, "film": {"formula": "MoGe2", "space_group": "Pnma", "lattice_lengths_A": [6.334, 3.451, 8.56], "face": "(001)", "cells_in_the_ending": 1, "outer_planes_before_relaxing": "Ge, Mo at 0.3 Å, Mo at 1.7 Å, Ge at 2.0 Å", "note": "The lattice lengths are the unstrained crystal's, and the bare levels the strained film's.", "bare_work_function_eV": 4.29}, "fit": "1 cell of MoGe₂(001) on 2 of MoTe₂(0001), with [010] along [11-20], in 21.8 Å² and 42 atoms; the film is strained by +2.7% and −3.0% in the plane and +0.2% along its normal", "values": {"electron_barrier_eV": 0.28, "hole_barrier_eV": 0.93, "work_of_separation_J_per_m2": 1.1, "shortest_distance_across_A": 2.74, "interface_dipole_eV": 0.08}, "standard_errors": {}, "definitions": {"electron_barrier_eV": "The substrate's conduction edge less the Fermi level.", "hole_barrier_eV": "The Fermi level less the substrate's valence edge.", "work_of_separation_J_per_m2": "The energy to part the interface into two relaxed slabs, with the film still strained.", "shortest_distance_across_A": "The shortest distance between an atom of the substrate and one of the film.", "interface_dipole_eV": "How far joining raises the film's levels against the substrate's, from where a common vacuum level puts them."}, "search": ["the learned potential PET-MAD, with D3's dispersion, relaxed 32 placings of 2 pairs of endings, and has a work of separation of 1.30 J/m² for this one", "MoTe₂ ends, before relaxing and in one cell of its face, in Te, Mo at 1.8 Å", "MoGe₂ ends, before relaxing and in one cell of its face, in Ge, Mo at 0.3 Å, Mo at 1.7 Å, Ge at 2.0 Å"], "other_endings": ["in the same DFT with MoGe₂ ending in Ge, Ge at 0.7 Å, Ge at 1.5 Å, Mo at 1.8 Å, which ranks 0.62 J/m² behind: electron barrier 0.86 eV, hole barrier 0.35 eV, dipole +0.56 eV and work of separation 0.50 J/m² (its joined cell's furthest atom, of Ge, moved 0.37 Å)"], "bonding": "shortest distance across 2.74 Å (Mo–Te, the film's atom first); contacts within 1.17 times their covalent radii and 0.7 Å of both atoms' shortest: Mo–Te 4.6 per nm² at 2.74 Å, Ge–Te 4.6 per nm² at 2.83 Å", "structure": {"cell_A": [[3.546, 0.0, 0.0], [0.0, 6.142, 0.0], [0.0, 0.0, 53.76]], "symbols": "Te Mo Te Te Mo Te Te Mo Te Te Mo Te Te Mo Te Te Mo Te Te Mo Te Te Mo Te Ge Ge Ge Mo Mo Ge Ge Ge Ge Mo Mo Ge Ge Ge Ge Mo Mo Ge", "substrate_atoms": 24, "positions_from_the_learned_potential_A": [[1.77, 1.02, 7.12], [3.54, 2.05, 8.91], [1.77, 1.02, 10.7], [0.0, 2.05, 14.18], [1.77, 1.02, 15.98], [0.0, 2.05, 17.77], [1.77, 1.02, 21.3], [0.0, 2.05, 23.09], [1.77, 1.02, 24.89], [3.52, 2.06, 28.38], [1.75, 1.07, 30.19], [3.52, 2.05, 32.01], [3.54, 4.09, 7.12], [1.77, 5.12, 8.91], [3.54, 4.09, 10.7], [1.77, 5.12, 14.18], [3.55, 4.09, 15.98], [1.77, 5.12, 17.77], [3.55, 4.09, 21.3], [1.77, 5.12, 23.09], [3.55, 4.09, 24.89], [1.75, 5.14, 28.41], [3.52, 4.08, 30.2], [1.75, 5.15, 31.94], [1.73, 4.57, 46.64], [3.5, 2.76, 45.95], [1.73, 0.84, 44.9], [3.5, 5.08, 44.63], [3.5, 2.04, 43.37], [1.73, 3.98, 43.04], [3.5, 5.8, 42.18], [1.73, 1.35, 41.55], [3.5, 3.17, 40.72], [1.73, 5.12, 40.38], [1.72, 2.03, 39.11], [3.5, 0.08, 38.65], [1.73, 4.35, 37.89], [3.5, 2.59, 37.22], [1.73, 0.76, 35.78], [3.5, 5.04, 36.07], [3.5, 2.17, 34.68], [1.73, 3.93, 34.6]], "relaxed_positions_A": [[1.77, 1.02, 7.12], [3.54, 2.05, 8.91], [1.77, 1.02, 10.7], [0.0, 2.05, 14.18], [1.77, 1.02, 15.98], [0.0, 2.05, 17.77], [1.77, 1.02, 21.3], [0.0, 2.05, 23.09], [1.77, 1.02, 24.89], [3.52, 1.92, 28.37], [1.75, 0.92, 30.17], [3.52, 1.9, 32.03], [3.54, 4.09, 7.12], [1.77, 5.12, 8.91], [3.54, 4.09, 10.7], [1.77, 5.12, 14.18], [3.55, 4.09, 15.98], [1.77, 5.12, 17.77], [3.55, 4.09, 21.3], [1.77, 5.12, 23.09], [3.55, 4.09, 24.89], [1.75, 5.0, 28.38], [3.52, 3.94, 30.17], [1.75, 4.99, 31.89], [1.74, 4.65, 46.61], [3.51, 2.84, 45.91], [1.74, 0.92, 44.87], [3.51, 5.16, 44.6], [3.51, 2.12, 43.34], [1.74, 4.06, 43.01], [3.51, 5.88, 42.15], [1.74, 1.43, 41.51], [3.51, 3.25, 40.69], [1.74, 5.2, 40.35], [1.74, 2.11, 39.06], [3.51, 0.17, 38.62], [1.74, 4.47, 37.88], [3.51, 2.72, 37.23], [1.74, 0.97, 36.13], [3.51, 5.15, 36.07], [3.51, 2.28, 34.74], [1.74, 4.06, 34.57]], "largest_force_eV_per_A": 0.047}, "run_times": ["structure search with the learned potential PET-MAD and D3 (42 atoms): 85 s on 16 vCPUs (Intel Xeon).", "r²SCAN+rVV10 potentials and edges of a bulk crystal in our DFT code (6 atoms): 4 s on 16 vCPUs (AMD EPYC).", "HSE06 band edges of a bulk crystal in our DFT code (6 atoms): 31 s on 16 vCPUs (Intel Xeon).", "r²SCAN+rVV10 relaxation of a slab in our DFT code, 5 runs (18 to 42 atoms): 42 to 202 s each on 16 vCPUs (AMD EPYC, Intel Xeon).", "r²SCAN+rVV10 single point of a slab in our DFT code, 5 runs (18 to 42 atoms): 27 to 135 s each on 16 vCPUs (AMD EPYC, Intel Xeon)."]}